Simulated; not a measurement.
{"property": "nucleation of a metal on a surface: a small cluster, flat against heaped", "metal": "In", "atoms": 2, "substrate": "W(110)", "series": ["In clusters on W(110), by the number of atoms", "Clusters of 2 atoms on W(110), by the metal", "Clusters of 2 In atoms, by the substrate"], "slab": "The slab was cut from the bulk crystal, and its lowest 48 atoms are held. Its cell has 96 atoms.", "method": "Plane-wave PAW DFT, with a dipole correction, a 3×3 k-mesh and 0.15 eV of Gaussian smearing, from which the energies are extrapolated to none. r²SCAN+rVV10 (cutoff 450 eV) chose the structures. RPBE (420 eV) and PBEsol (420 eV) relaxed those again wherever they give a value, with no wider search. Each of these has its own lattice constant. In the DFT code each final energy had a search for lower electronic states with collinear spins, which doesn't try every magnetic order. There is no spin–orbit, zero-point or thermal term, and no vibrations were calculated. The free atom is in each method's lowest state, which needn't be the real atom's.", "search": "The learned potentials PET-MAD-S v1.6.0 and PET-OMat-S v1.0.0 (with D3) relaxed 200 random, grown and altered starts, and any that split or came within 4.3 Å of its periodic image was dropped. r²SCAN+rVV10 at 450 eV on a 2×2 k-mesh shifted off Γ began to relax 6 of their low structures, and went on with 3, of which 2 had the full settings. A potential also chose some of the relaxations' steps, but every structure here ends on DFT's own forces (at most 0.06 eV/Å, or 0.08 in the other relaxed methods).", "definitions": "A cluster is heaped if an atom sits on top of others, or stands over 1.2 Å above one and clearly further from the slab, so an upright one counts. Any other is called flat, and can be tilted, puckered or even three-dimensional. Either may be a saddle. One under which a bond of the slab has parted counts apart, as reacted. Reactions, alloying and defects weren't searched for. But for their difference, the energies are of the lower of flat and heaped, and a positive binding is a gain.", "known_errors": "This method missed our own marks against measurements. In r²SCAN+rVV10, dimers' binding on metals had a median error of 47% (0.09 eV; always guessing the measured median gives 34%), too strong in 6 of 14, with the right sign in 10 of 11 changes over 0.1 eV. Lone atoms' binding, nearly all on metals, had a median error of 26% (0.53 eV; always guessing the measured median gives 15%), too strong in 21 of 26, with the right sign in 48 of 62 changes over 0.1 eV. Whether the flat cluster of six is the lower gave the observed wetting in 50 of 59 pairs, and wrongly said 'wets' in 9 and 'does not wet' in 0, while guessing that metals alone are wetted gets 50. No nitride, silica or passivated face was among these. A search of twice the effort from another seed, on 25 random pairs of this sort, ended over 0.1 eV lower for 8 of 129 structures and as much higher for 1 (by at most 1.2 eV, or 11% of that one's binding against free atoms). It found 6 forms that the first hadn't, and missed 3. With a denser mesh (and a metal one layer thicker) or a wider sheet, the binding per atom of 12 clusters of four against free atoms moved by at most 0.09 eV (2%). Heaped less flat moved by at most 0.11 eV (10% of its mean size), but for one case whose new search missed the lowest heap, by 2.0 eV.", "energies_eV": {"binding per atom, against lone adatoms": {"r²SCAN+rVV10": 0.1, "RPBE": 0.06, "PBEsol": 0.12}, "binding of the last atom, against a lone adatom": {"r²SCAN+rVV10": 0.21, "RPBE": 0.12, "PBEsol": 0.24}, "binding per atom, against free atoms": {"r²SCAN+rVV10": 3.45, "RPBE": 2.62, "PBEsol": 3.43}}, "agreement_on_the_sign": {"binding per atom, against lone adatoms": "all 3 methods agree"}, "forms_not_found": {"heaped": "Of the heaped structures that r²SCAN+rVV10 followed, 1 became flat."}, "structures_in_r²SCAN+rVV10": {"surface_cell_ang": [[10.95, -7.74], [7.3, 10.33]], "flat": {"shape": "a line", "raised_atoms": 0, "distances_between_neighbours_ang": [2.97], "each_atom's_nearest_in_the_slab_ang": ["W 2.79, W 2.87, W 3.10", "W 2.79, W 2.87, W 3.10"], "heights_over_the_clean_slab's_highest_atom_but_H_ang": [2.3, 2.3], "largest_move_of_a_slab_atom_but_H_ang": 0.08, "bader_charge_e": 0.11, "atoms'_Hirshfeld_moments_muB": [0.0, 0.0], "moment_of_the_cell_muB": 0.0, "work_function_eV": 4.77, "binding_within_the_cluster_lifted_off_and_frozen_eV": 1.41, "binding_of_that_frozen_cluster_to_the_slab_eV": 5.49, "distance_to_its_periodic_image_ang": 11.1, "atoms_from_its_middle_ang": ["In -1.48 -0.02 0.00", "In 1.48 0.02 0.00"], "nearest_slab_atoms_ang": ["W -2.32 -1.34 -2.30", "W 2.32 1.34 -2.30", "W -0.41 1.35 -2.29", "W 0.41 -1.35 -2.29", "W 3.18 -1.28 -2.24", "W -3.18 1.28 -2.24"]}}, "lone_adatom": {"binding_against_the_free_atom_eV": {"r²SCAN+rVV10": 3.35, "RPBE": 2.55, "PBEsol": 3.31}, "in_r²SCAN+rVV10": {"each_atom's_nearest_in_the_slab_ang": ["W 2.80, W 2.80, W 3.15, W 3.16"], "heights_over_the_clean_slab's_highest_atom_but_H_ang": [2.26], "largest_move_of_a_slab_atom_but_H_ang": 0.06, "bader_charge_e": 0.12, "atoms'_Hirshfeld_moments_muB": [0.0], "moment_of_the_cell_muB": 0.0, "work_function_eV": 4.8}}, "free_atom's_unpaired_electrons": {"r²SCAN+rVV10": 1.0, "RPBE": 1.0, "PBEsol": 1.0}, "clean_slab_in_r²SCAN+rVV10": {"work_function_eV": 4.98}, "run_times": ["search for a cluster's structures on the learned potential PET-MAD-S v1.6.0, 2 runs (97 to 98 atoms): 178 to 280 s each on 8 vCPUs (AMD EPYC).", "search for a cluster's structures on the learned potential PET-OMat-S v1.0.0, 2 runs (97 to 98 atoms): 122 to 239 s each on 8 vCPUs (AMD EPYC).", "r²SCAN+rVV10 points of a first look at a cluster (first steps chosen on PET-MAD-S v1.6.0, corrected to them), in the DFT code, 3 runs (97 to 98 atoms): 294 to 404 s each on 8 vCPUs (AMD EPYC 9755, Intel Xeon).", "r²SCAN+rVV10 points of a first look at a cluster (first steps chosen on PET-OMat-S v1.0.0, corrected to them), in the DFT code, 6 runs (97 to 98 atoms): 300 to 424 s each on 8 vCPUs (AMD EPYC 9755, Intel Xeon).", "r²SCAN+rVV10 points that relax a cluster (first steps chosen on PET-OMat-S v1.0.0, corrected to them), in the DFT code, 2 runs (97 to 98 atoms): 755 to 1,021 s each on 8 vCPUs (Intel Xeon).", "r²SCAN+rVV10 points that relax a cluster, with the search for lower states (first steps chosen on PET-OMat-S v1.0.0, corrected to them), in the DFT code (98 atoms): 973 s on 32 vCPUs (AMD EPYC 9755).", "r²SCAN+rVV10 points that relax a cluster, with the search for lower states (first steps chosen on PET-MAD-S v1.6.0, corrected to them), in the DFT code, 2 runs (97 to 98 atoms): 435 to 1,000 s each on 32 vCPUs (AMD EPYC, AMD EPYC 9755).", "RPBE points that relax a cluster, with the search for lower states (first steps chosen on PET-OMat-S v1.0.0, corrected to them), in the DFT code (98 atoms): 329 s on 32 vCPUs (Intel Xeon).", "PBEsol points that relax a cluster, with the search for lower states (first steps chosen on PET-OMat-S v1.0.0, corrected to them), in the DFT code (98 atoms): 397 s on 32 vCPUs (AMD EPYC 9755).", "r²SCAN+rVV10 single points of a cluster lifted off its slab, with the search for lower states, in the DFT code (2 atoms): 208 s on 8 vCPUs (Intel Xeon).", "r²SCAN+rVV10 relaxation of a bulk metal in the DFT code (1 atoms): 9 s on 8 vCPUs (AMD EPYC).", "r²SCAN+rVV10 relaxation of a clean slab (96 atoms): 824 s on 16 vCPUs (AMD EPYC).", "test of whether clusters break a slab's bonds, on the learned potential PET-MAD-S v1.6.0 (100 atoms): 120 s on 4 vCPUs (AMD EPYC).", "test of whether clusters break a slab's bonds, on the learned potential PET-OMat-S v1.0.0 (100 atoms): 93 s on 4 vCPUs (AMD EPYC).", "RPBE relaxation of a bulk metal in the DFT code (1 atoms): 7 s on 8 vCPUs (AMD EPYC).", "RPBE relaxation of a clean slab, 2 runs (96 atoms): 51 to 426 s each on 16 vCPUs (AMD EPYC).", "RPBE points that relax a cluster, with the search for lower states (first steps chosen on PET-MAD-S v1.6.0, corrected to them), in the DFT code (97 atoms): 503 s on 32 vCPUs (AMD EPYC 9755).", "PBEsol relaxation of a bulk metal in the DFT code (1 atoms): 8 s on 8 vCPUs (AMD EPYC).", "PBEsol relaxation of a clean slab, 2 runs (96 atoms): 50 to 368 s each on 16 vCPUs (AMD EPYC).", "PBEsol points that relax a cluster, with the search for lower states (first steps chosen on PET-MAD-S v1.6.0, corrected to them), in the DFT code (97 atoms): 357 s on 32 vCPUs (AMD EPYC 9755).", "r²SCAN+rVV10 single point of a clean slab, with the search for lower states, in the DFT code (96 atoms): 764 s on 16 vCPUs (AMD EPYC).", "r²SCAN+rVV10 states of a free atom in the DFT code (1 atoms): 169 s on 8 vCPUs (AMD EPYC).", "RPBE single point of a clean slab, with the search for lower states, in the DFT code (96 atoms): 435 s on 16 vCPUs (AMD EPYC).", "RPBE states of a free atom in the DFT code (1 atoms): 86 s on 8 vCPUs (AMD EPYC).", "PBEsol single point of a clean slab, with the search for lower states, in the DFT code (96 atoms): 374 s on 16 vCPUs (AMD EPYC).", "PBEsol states of a free atom in the DFT code (1 atoms): 49 s on 8 vCPUs (AMD EPYC)."]}